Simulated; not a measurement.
{"formula": "Rh4CuAl3", "space_group": "R-3m", "property": "Bader charges", "method": {"name": "r²SCAN, with Bader's analysis of the density", "program": "our DFT code", "known_error": "In our tests on over 100 crystals, our DFT code's and VASP's mean charges of an element differed by 0.01 e in the median, and by about 0.3 e at most, in perchlorates, where our DFT code's match a calculation with all the electrons."}, "notes": ["Sites are numbered by element in the order of the structure's list, and are given only where an element's atoms differ by 0.05 e or more.", "A Bader charge is not an oxidation state: in a salt it's usually smaller, and in an alloy it also counts how the atoms share the space.", "Our own script averages the atoms' charges, and gives any maximum of the density on a bond between two like atoms of a non-metal or metalloid to those atoms.", "Electrons between the atoms, as in an electride, count as an atom's unless the density has a maximum there."], "structure": {"cell": {"a": 4.191, "c": 20.577}, "sites": [["Rh", "6c", 0, 0, 0.1265], ["Rh", "6c", 0, 0, 0.377], ["Cu", "3a", 0, 0, 0], ["Al", "3b", 0, 0, 0.5], ["Al", "6c", 0, 0, 0.2526]], "relaxed_in": "r²SCAN", "starting_structure": "a guess, made by putting other elements into another crystal's structure, and relaxing or resizing it with learned potentials"}, "values": {"mean_charges_e": {"Rh": -1.6, "Cu": 0.17, "Al": 2.07}, "charges_of_unlike_sites_e": {"Rh1": -1.7, "Rh2": -1.5, "Al1": 2.12, "Al2": 2.05}, "mean_basin_volumes_Å3": {"Rh": 19.7, "Cu": 10.5, "Al": 5.0}}, "ground_state": {"method": "r²SCAN", "program": "our DFT code", "energy_above_hull_meV_per_atom": 0, "magnetic_order": "none"}, "run_times": {"this_property": ["Our DFT code, r²SCAN single point with Bader charges (8 atoms, 864 k-points): 25 s on 4 vCPUs (AMD EPYC)."]}}